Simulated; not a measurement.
{"material": "R-3m RbLaO₂(0001) on P-3m1 SbTe(0001)", "family": "junctions of semiconductors and insulators", "design": {"substrate": "SbTe", "film": "RbLaO2", "fit": 1}, "method": "Our DFT code. r²SCAN+rVV10 with PAW at 480 eV and a dipole correction, on two stoichiometric slabs that meet at one interface, in vacuum. A metal's slab is about 12 Å thick, and another's about 18 to 22 Å, or less in the densest crystals. The learned potential PET-MAD, with D3, thins the strained film, relaxes each slab's far face, and searches the placings of a few stored endings. It moves a magnetic metal, and some other magnets, only as a whole, and those thin as a usual metal does. For up to three pairs of endings, DFT then relaxes up to 6 Å on each side of the interface, with the rest of the film rigid, and the same atoms of each slab alone. The values are those of the pair with the highest work of separation less the cost of its two cuts, which is the potential's less what the bare slabs gain in DFT. Band edges are the unstrained bulk crystals' in HSE06, plus spin–orbit shifts from r²SCAN in VASP where an element is as heavy as Cu (in a magnet, only with Se, Br, Te or I). They are lined up by the atoms' potentials in each slab's middle, and followed to the interface along any field there. Where a metal's carriers enter r²SCAN's own bands, they are read just behind the relaxed atoms. The crystals were relaxed once beforehand in VASP's r²SCAN+rVV10, and PET-MAD ranked their faces.", "check_against_measurements": {"summary": "The valence offsets were compared with published measurements on 103 pairs, whatever face was measured, and the conduction offsets on 40, many of them derived from measured gaps. They were 0.91 and 0.93 eV off (root mean square). Half of the valence offsets were within 0.38 eV, but 19 missed by over 1 eV, and the worst by 3.9 eV. Sorted afterwards, those with a face that is said to be made neutral by a partly filled plane, or with a warning of a field, did no better than predicting no change, and those with a gap of over 6 eV were about 1.2 eV off. The work and the dipole are unchecked. About a fifth of the library was added after this comparison: most of its magnets, ordered alloys and semimetals, every crystal of over 24 atoms, and those with Pr, Nd or a noble gas.", "properties": {"valence offset": {"bar": "missed, with a mean error in a change of 0.92 eV, against a bar of 0.35 and 1.76 for predicting no change", "least_change_taken_as_resolved": "0.95 eV"}, "conduction offset": {"bar": "missed, with a mean error in a change of 0.70 eV, against a bar of 0.35 and 1.42 for predicting no change", "least_change_taken_as_resolved": "0.95 eV"}}}, "known_limit": "Our DFT code often warns that a k-mesh, which is shifted off Γ, lacks the crystal's symmetry. For 107 bulk crystals with that warning, the HSE06 gaps were within 0.1 eV of VASP's. Its effect on the slabs is untested.", "no_result": "The band edges of bulk SbTe couldn't be calculated, so no DFT was run on the interface. The electrons did not reach self-consistency.", "run_times": ["structure search with the learned potential PET-MAD and D3 (84 atoms): 119 s on 16 vCPUs (Intel Xeon).", "r²SCAN+rVV10 potentials and edges of a bulk crystal in our DFT code, 2 runs (4 to 12 atoms): 6 to 8 s each on 16 vCPUs (AMD EPYC).", "HSE06 band edges of a bulk crystal in our DFT code, 2 runs (4 to 12 atoms): 8 to 38 s each on 16 vCPUs (AMD EPYC)."]}